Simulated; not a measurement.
{"material": "Fm-3m Ba₂MgWO₆(110) on P-4m2 AlInP₂(112) [zincblende (110)]", "family": "junctions of semiconductors and insulators", "design": {"substrate": "AlInP2", "film": "Ba2MgWO6", "fit": 1}, "method": "One abrupt interface between two stoichiometric slabs in vacuum, at 0 K, with the film strained to the substrate. Indices are on the axes of each space group's standard setting. Each crystal was relaxed beforehand in r²SCAN+rVV10 in VASP. The learned potential PET-MAD ranked its faces and endings, and with D3 chose the arrangement, and but for magnetic metals and some other magnets set the film's thinning and inner displacements and each slab's far face, which DFT holds as they are. r²SCAN+rVV10 in our DFT code (PAW, 480 eV, dipole correction) relaxed up to 6 Å on each side of the interface, and the same atoms of each slab alone, for up to three pairs of endings. The values are those of the pair with the highest work of separation less the cost of its two cuts, which is the potential's less what the bare slabs gain in DFT. Band edges are those of the unstrained bulk crystals in HSE06, plus any spin–orbit shift from r²SCAN in VASP, lined up by the atoms' potentials in each slab's middle, and followed to the interface along any field there.", "check_against_measurements": {"summary": "The valence offsets were compared with published measurements on 103 pairs, whatever face was measured, and the conduction offsets on 40, many of them derived from measured gaps. They were 0.91 and 0.93 eV off (root mean square). Half of the valence offsets were within 0.38 eV, but 19 missed by over 1 eV, and the worst by 3.9 eV. Sorted afterwards, those with a face that is said to be made neutral by a partly filled plane, or with a warning of a field, did no better than predicting no change, and those with a gap of over 6 eV were about 1.2 eV off. The work and the dipole are unchecked. About a fifth of the library was added after this comparison: most of its magnets, ordered alloys and semimetals, every crystal of over 24 atoms, and those with Pr, Nd or a noble gas.", "properties": {"valence offset": {"bar": "missed, with a mean error in a change of 0.92 eV, against a bar of 0.35 and 1.76 for predicting no change", "least_change_taken_as_resolved": "0.95 eV"}, "conduction offset": {"bar": "missed, with a mean error in a change of 0.70 eV, against a bar of 0.35 and 1.42 for predicting no change", "least_change_taken_as_resolved": "0.95 eV"}}}, "known_limit": "Our DFT code often warns that a k-mesh, which is shifted off Γ, lacks the crystal's symmetry. For 107 bulk crystals with that warning, the HSE06 gaps were within 0.1 eV of VASP's. Its effect on the slabs is untested.", "warnings": ["AlInP₂ is a small ordered cell, which stands for a crystal whose mixed atoms are usually disordered. Its gap and band edges may differ from a random one's by a few tenths of an eV.", "Nothing tests how far the two crystals would react in time, or whether this interface could be grown. Other faces, endings or oxygen contents can give very different values."], "caution": "Some of these results are doubtful; see the notes after them.", "substrate": {"formula": "AlInP2", "space_group": "P-4m2", "lattice_lengths_A": [4.0, 4.0, 5.688], "face": "(112)", "cells_in_the_ending": 1, "outer_planes_before_relaxing": "AlInP₂, AlInP₂ at 2.1 Å", "on_the_relaxed_bare_face": "each element's outermost atom lies at a depth of 0.0 Å for P, 0.7 Å for In and 0.7 Å for Al", "hse06_gap_eV": 2.19, "r2scan_rvv10_gap_without_spin_orbit_coupling_eV": 1.84, "spin_orbit_coupling_included": true, "bare_ionisation_energy_eV": 5.84, "bare_electron_affinity_eV": 3.65}, "film": {"formula": "Ba2MgWO6", "space_group": "Fm-3m", "lattice_lengths_A": [8.076, 8.076, 8.076], "face": "(110)", "cells_in_the_ending": 1, "outer_planes_before_relaxing": "O₂, Ba₂MgWO₂ at 1.4 Å, O₄ at 2.8 Å (the cut goes through a plane of O₄, and leaves it partly filled, with O₂)", "on_the_relaxed_bare_face": "each element's outermost atom lies at a depth of 0.0 Å for O, 1.1 Å for W, 1.3 Å for Ba and 1.6 Å for Mg", "note": "The lattice lengths are the unstrained crystal's, and the bare levels the strained film's.", "hse06_gap_eV": 4.29, "r2scan_rvv10_gap_without_spin_orbit_coupling_eV": 3.31, "spin_orbit_coupling_included": true, "bare_ionisation_energy_eV": 7.05, "bare_electron_affinity_eV": 2.77}, "fit": "1 cell of Ba₂MgWO₆(110) on 1 of AlInP₂(112), with [1-10] along [1-10], in 45.4 Å² and 106 atoms; the film is strained by −0.7% and −0.9% in the plane and +0.6% along its normal", "values": {"valence_offset_eV": -2.75, "conduction_offset_eV": -0.65, "work_of_separation_J_per_m2": 0.96, "shortest_distance_across_A": 1.8, "interface_dipole_eV": -1.54, "alignment": "staggered (type II), with the lower conduction edge in Ba₂MgWO₆ and the higher valence edge in AlInP₂"}, "standard_errors": {}, "definitions": {"valence_offset_eV": "The film's valence edge less the substrate's.", "conduction_offset_eV": "The film's conduction edge less the substrate's.", "work_of_separation_J_per_m2": "The energy to part the interface into two relaxed slabs, with the film still strained.", "shortest_distance_across_A": "The shortest distance between an atom of the substrate and one of the film.", "interface_dipole_eV": "How far joining raises the film's levels against the substrate's, from where a common vacuum level puts them."}, "search": ["the learned potential PET-MAD, with D3's dispersion, relaxed 32 placings, and has a work of separation of 1.01 J/m² for this one", "AlInP₂ ends, before relaxing and in one cell of its face, in AlInP₂, AlInP₂ at 2.1 Å", "Ba₂MgWO₆ ends, before relaxing and in one cell of its face, in O₂, Ba₂MgWO₂ at 1.4 Å, O₄ at 2.8 Å (the cut goes through a plane of O₄, and leaves it partly filled, with O₂)", "AlInP₂'s indices are on its ordered cell's axes, and its (112) is the (110) face of its parent zincblende"], "other_endings": [], "bonding": "shortest distance across 1.80 Å (O–Al, the film's atom first); contacts within 1.17 times their covalent radii and 0.7 Å of both atoms' shortest: O–Al 2.2 per nm² at 1.80 Å, Ba–P 4.4 per nm² at 3.16–3.23 Å", "structure": {"cell_A": [[5.656, 0.0, 0.0], [0.0, 8.022, 0.0], [0.0, 0.0, 51.2]], "symbols": "P In Al P P In Al P P In Al P P In Al P P In Al P P In Al P P In Al P P In Al P P In Al P O O Ba Ba Mg W O O O O O O Ba Ba Mg W O O O O O O Ba Ba Mg W O O O O O O Ba Ba Mg W O O O O O O Ba Ba Mg W O O O O O O Ba Ba Mg W O O O O O O Ba Ba Mg W O O O O", "substrate_atoms": 36, "positions_from_the_learned_potential_A": [[4.18, 5.84, 6.55], [5.26, 7.99, 7.23], [5.23, 3.91, 7.27], [3.98, 2.04, 6.71], [1.39, 3.85, 8.75], [2.83, 5.94, 8.72], [2.82, 1.95, 8.77], [1.42, 0.02, 8.94], [4.22, 1.86, 10.72], [5.63, 3.96, 10.86], [5.64, 7.96, 10.86], [4.2, 6.05, 10.89], [1.41, 7.88, 12.75], [2.83, 1.95, 12.84], [2.83, 5.96, 12.84], [1.41, 4.05, 12.93], [4.24, 5.88, 14.75], [5.66, 7.98, 14.84], [-0.0, 3.97, 14.84], [4.24, 2.05, 14.93], [1.41, 3.89, 16.76], [2.83, 5.98, 16.85], [2.83, 1.97, 16.85], [1.41, 0.06, 16.94], [4.22, 1.9, 18.77], [0.03, 3.97, 18.91], [5.62, 7.99, 18.8], [4.24, 6.05, 18.94], [1.5, 7.92, 20.62], [2.82, 2.05, 20.92], [2.81, 5.94, 20.87], [1.35, 4.09, 21.09], [4.02, 5.95, 22.85], [5.34, 7.93, 22.28], [5.42, 4.03, 22.97], [4.23, 1.97, 23.0], [0.16, 4.12, 44.65], [2.98, 4.12, 44.65], [4.4, 5.96, 43.36], [4.4, 2.28, 43.36], [1.57, 0.11, 43.07], [1.57, 4.12, 43.55], [1.57, 2.11, 43.41], [1.57, 6.12, 43.41], [2.93, 4.12, 41.99], [0.22, 4.12, 41.99], [3.09, 0.1, 41.9], [0.05, 0.1, 41.9], [1.57, 2.19, 40.53], [1.57, 6.04, 40.53], [4.4, 4.12, 40.52], [4.4, 0.11, 40.47], [4.4, 6.21, 40.49], [4.4, 2.02, 40.49], [0.1, 0.1, 39.13], [3.04, 0.11, 39.13], [0.21, 4.12, 39.0], [2.93, 4.12, 39.0], [4.4, 6.12, 37.63], [4.4, 2.11, 37.63], [1.57, 0.1, 37.63], [1.57, 4.12, 37.63], [1.57, 2.2, 37.63], [1.57, 6.03, 37.63], [2.93, 4.12, 36.26], [0.21, 4.12, 36.26], [3.04, 0.1, 36.13], [0.1, 0.1, 36.13], [1.57, 2.11, 34.76], [1.57, 6.12, 34.76], [4.4, 4.12, 34.76], [4.4, 0.1, 34.76], [4.4, 6.21, 34.76], [4.4, 2.02, 34.76], [0.1, 0.1, 33.39], [3.04, 0.11, 33.39], [0.21, 4.12, 33.26], [2.93, 4.12, 33.26], [4.4, 6.12, 31.89], [4.4, 2.11, 31.89], [1.57, 0.1, 31.89], [1.57, 4.12, 31.89], [1.57, 2.2, 31.89], [1.57, 6.03, 31.89], [2.93, 4.12, 30.52], [0.21, 4.12, 30.52], [3.03, 0.11, 30.34], [0.11, 0.1, 30.36], [1.57, 2.17, 29.01], [1.56, 6.07, 29.01], [4.4, 4.12, 29.0], [4.41, 0.1, 29.03], [4.4, 6.21, 29.01], [4.4, 2.02, 29.01], [0.08, 0.09, 27.61], [3.12, 0.1, 27.58], [0.15, 4.13, 27.43], [2.87, 4.13, 27.57], [4.43, 6.03, 26.09], [4.43, 2.2, 26.17], [1.6, 0.11, 26.41], [1.63, 4.12, 26.05], [1.55, 2.14, 26.16], [1.57, 6.1, 26.12], [3.06, 4.08, 24.99], [0.33, 4.12, 24.65]], "relaxed_positions_A": [[4.18, 5.84, 6.55], [5.26, 7.99, 7.23], [5.23, 3.91, 7.27], [3.98, 2.04, 6.71], [1.39, 3.85, 8.75], [2.83, 5.94, 8.72], [2.82, 1.95, 8.77], [1.42, 0.02, 8.94], [4.22, 1.86, 10.72], [5.63, 3.96, 10.86], [5.64, 7.96, 10.86], [4.2, 6.05, 10.89], [1.41, 7.88, 12.75], [2.83, 1.95, 12.84], [2.83, 5.96, 12.84], [1.41, 4.05, 12.93], [4.24, 5.88, 14.75], [5.66, 7.98, 14.84], [0.0, 3.97, 14.84], [4.24, 2.05, 14.93], [1.41, 3.89, 16.76], [2.83, 5.98, 16.85], [2.83, 1.97, 16.85], [1.41, 0.06, 16.94], [4.22, 1.9, 18.78], [0.04, 3.96, 18.9], [5.62, 7.99, 18.8], [4.25, 6.05, 18.94], [1.5, 7.9, 20.63], [2.82, 2.02, 20.92], [2.83, 5.95, 20.87], [1.36, 4.08, 21.1], [4.01, 5.96, 22.9], [5.38, 7.93, 22.32], [5.42, 4.04, 22.95], [4.23, 1.97, 23.03], [0.14, 4.12, 44.66], [2.96, 4.12, 44.66], [4.38, 5.96, 43.37], [4.38, 2.28, 43.37], [1.55, 0.11, 43.08], [1.55, 4.12, 43.56], [1.55, 2.12, 43.42], [1.55, 6.13, 43.42], [2.91, 4.12, 42.0], [0.19, 4.12, 42.0], [3.07, 0.11, 41.91], [0.03, 0.11, 41.91], [1.55, 2.2, 40.55], [1.55, 6.05, 40.54], [4.38, 4.12, 40.53], [4.38, 0.11, 40.48], [4.38, 6.22, 40.5], [4.38, 2.03, 40.5], [0.08, 0.11, 39.14], [3.02, 0.11, 39.14], [0.19, 4.12, 39.01], [2.91, 4.12, 39.01], [4.38, 6.13, 37.64], [4.38, 2.11, 37.64], [1.55, 0.11, 37.64], [1.55, 4.12, 37.64], [1.55, 2.21, 37.64], [1.55, 6.04, 37.64], [2.91, 4.12, 36.27], [0.19, 4.12, 36.27], [3.02, 0.11, 36.14], [0.08, 0.11, 36.14], [1.55, 2.12, 34.77], [1.55, 6.12, 34.77], [4.38, 4.12, 34.77], [4.38, 0.11, 34.77], [4.38, 6.22, 34.77], [4.38, 2.02, 34.77], [0.08, 0.11, 33.4], [3.02, 0.11, 33.4], [0.19, 4.12, 33.27], [2.91, 4.12, 33.27], [4.38, 6.13, 31.9], [4.38, 2.11, 31.9], [1.55, 0.11, 31.9], [1.55, 4.12, 31.9], [1.55, 2.21, 31.9], [1.55, 6.04, 31.9], [2.91, 4.12, 30.53], [0.19, 4.12, 30.53], [3.01, 0.11, 30.37], [0.08, 0.11, 30.39], [1.54, 2.18, 29.0], [1.54, 6.06, 28.99], [4.37, 4.13, 28.99], [4.38, 0.11, 29.05], [4.38, 6.22, 29.04], [4.38, 2.03, 29.04], [0.07, 0.1, 27.64], [3.08, 0.11, 27.6], [0.13, 4.14, 27.46], [2.84, 4.13, 27.59], [4.4, 6.05, 26.1], [4.41, 2.2, 26.18], [1.57, 0.11, 26.41], [1.61, 4.12, 26.05], [1.53, 2.15, 26.17], [1.55, 6.1, 26.14], [3.05, 4.09, 25.01], [0.32, 4.12, 24.66]], "largest_force_eV_per_A": 0.076}, "notes_on_the_results": {"warnings": ["Ba₂MgWO₆'s bare levels, and so the dipole, are those of its partly filled plane, and may be far from a real surface's. So may the line-up, where the crystals hardly bond."]}, "run_times": ["structure search with the learned potential PET-MAD and D3 (106 atoms): 288 s on 16 vCPUs (AMD EPYC).", "r²SCAN+rVV10 potentials and edges of a bulk crystal in our DFT code, 2 runs (4 to 10 atoms): 5 to 14 s each on 16 vCPUs (AMD EPYC).", "HSE06 band edges of a bulk crystal in our DFT code, 2 runs (4 to 10 atoms): 7 to 14 s each on 16 vCPUs (AMD EPYC).", "r²SCAN+rVV10 relaxation of a slab in our DFT code, 3 runs (36 to 106 atoms): 55 to 404 s each on 16 vCPUs (AMD EPYC, Intel Xeon).", "r²SCAN+rVV10 single point of a slab in our DFT code, 3 runs (36 to 106 atoms): 16 to 158 s each on 16 vCPUs (AMD EPYC, Intel Xeon)."]}